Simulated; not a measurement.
{"material": "Pnma YScO₃(100) on P6₃/mmc LiO(11-20)", "family": "junctions of semiconductors and insulators", "design": {"substrate": "LiO", "film": "YScO3", "fit": 1}, "method": "One abrupt interface between two stoichiometric slabs in vacuum, at 0 K, with the film strained to the substrate. Indices are on the axes of each space group's standard setting. Each crystal was relaxed beforehand in r²SCAN+rVV10 in VASP. The learned potential PET-MAD ranked its faces and endings, and with D3 chose the arrangement, and but for magnetic metals and some other magnets set the film's thinning and inner displacements and each slab's far face, which DFT holds as they are. r²SCAN+rVV10 in our DFT code (PAW, 480 eV, dipole correction) relaxed up to 6 Å on each side of the interface, and the same atoms of each slab alone, for up to three pairs of endings. The values are those of the pair with the highest work of separation less the cost of its two cuts, which is the potential's less what the bare slabs gain in DFT. Band edges are those of the unstrained bulk crystals in HSE06, plus any spin–orbit shift from r²SCAN in VASP, lined up by the atoms' potentials in each slab's middle, and followed to the interface along any field there.", "check_against_measurements": {"summary": "The valence offsets were compared with published measurements on 103 pairs, whatever face was measured, and the conduction offsets on 40, many of them derived from measured gaps. They were 0.91 and 0.93 eV off (root mean square). Half of the valence offsets were within 0.38 eV, but 19 missed by over 1 eV, and the worst by 3.9 eV. Sorted afterwards, those with a face that is said to be made neutral by a partly filled plane, or with a warning of a field, did no better than predicting no change, and those with a gap of over 6 eV were about 1.2 eV off. The work and the dipole are unchecked. About a fifth of the library was added after this comparison: most of its magnets, ordered alloys and semimetals, every crystal of over 24 atoms, and those with Pr, Nd or a noble gas.", "properties": {"valence offset": {"bar": "missed, with a mean error in a change of 0.92 eV, against a bar of 0.35 and 1.76 for predicting no change", "least_change_taken_as_resolved": "0.95 eV"}, "conduction offset": {"bar": "missed, with a mean error in a change of 0.70 eV, against a bar of 0.35 and 1.42 for predicting no change", "least_change_taken_as_resolved": "0.95 eV"}}}, "warnings": ["Nothing tests how far the two crystals would react in time, or whether this interface could be grown. Other faces, endings or oxygen contents can give very different values."], "substrate": {"formula": "LiO", "space_group": "P6_3/mmc", "lattice_lengths_A": [3.1, 3.1, 7.562], "face": "(11-20)", "cells_in_the_ending": 1, "outer_planes_before_relaxing": "Li₄O₄, Li₄O₄ at 1.6 Å", "on_the_relaxed_bare_face": "each element's outermost atom lies at a depth of 0.0 Å for Li and 0.1 Å for O", "hse06_gap_eV": 4.36, "r2scan_rvv10_gap_without_spin_orbit_coupling_eV": 2.72, "spin_orbit_coupling_included": false, "bare_ionisation_energy_eV": 6.09, "bare_electron_affinity_eV": 1.73}, "film": {"formula": "YScO3", "space_group": "Pnma", "lattice_lengths_A": [5.715, 7.888, 5.417], "face": "(100)", "cells_in_the_ending": 1, "outer_planes_before_relaxing": "O₂, YO at 0.8 Å, Sc₂ at 1.1 Å, YO at 1.4 Å", "on_the_relaxed_bare_face": "each element's outermost atom lies at a depth of 0.0 Å for O, 0.6 Å for Y and 0.9 Å for Sc", "note": "The lattice lengths are the unstrained crystal's, and the bare levels the strained film's.", "hse06_gap_eV": 6.3, "r2scan_rvv10_gap_without_spin_orbit_coupling_eV": 5.03, "spin_orbit_coupling_included": true, "bare_ionisation_energy_eV": 7.21, "bare_electron_affinity_eV": 0.91}, "fit": "1 cell of YScO₃(100) on 1 of LiO(11-20), with [001] along [1-100], in 40.6 Å² and 158 atoms; the film is strained by −0.9% and −4.1% in the plane and +1.9% along its normal", "values": {"valence_offset_eV": -0.19, "conduction_offset_eV": 1.75, "work_of_separation_J_per_m2": 1.6, "shortest_distance_across_A": 1.8, "interface_dipole_eV": 0.93, "alignment": "straddling (type I), with the lower conduction edge in LiO and the higher valence edge in LiO"}, "standard_errors": {}, "definitions": {"valence_offset_eV": "The film's valence edge less the substrate's.", "conduction_offset_eV": "The film's conduction edge less the substrate's.", "work_of_separation_J_per_m2": "The energy to part the interface into two relaxed slabs, with the film still strained.", "shortest_distance_across_A": "The shortest distance between an atom of the substrate and one of the film.", "interface_dipole_eV": "How far joining raises the film's levels against the substrate's, from where a common vacuum level puts them."}, "search": ["the learned potential PET-MAD, with D3's dispersion, relaxed 32 placings, and has a work of separation of 1.85 J/m² for this one", "LiO ends, before relaxing and in one cell of its face, in Li₄O₄, Li₄O₄ at 1.6 Å", "YScO₃ ends, before relaxing and in one cell of its face, in O₂, YO at 0.8 Å, Sc₂ at 1.1 Å, YO at 1.4 Å"], "other_endings": [], "bonding": "shortest distance across 1.80 Å (O–Li, the film's atom first); contacts within 1.17 times their covalent radii and 0.7 Å of both atoms' shortest: O–Li 9.8 per nm² at 1.80–2.14 Å, Y–O 4.9 per nm² at 2.29–2.47 Å, Sc–O 4.9 per nm² at 2.41–2.65 Å", "structure": {"cell_A": [[5.37, 0.0, 0.0], [0.0, 7.562, 0.0], [0.0, 0.0, 50.4]], "symbols": "Li Li Li Li O O O O Li Li Li Li O O O O Li Li Li Li O O O O Li Li Li Li O O O O Li Li Li Li O O O O Li Li Li Li O O O O Li Li Li Li O O O O Li Li Li Li O O O O Li Li Li Li O O O O Li Li Li Li O O O O Li Li Li Li O O O O O O Y O Sc Sc O Y O O O O Y O Sc Sc O Y O O O O Y O Sc Sc O Y O O O O Y O Sc Sc O Y O O O O Y O Sc Sc O Y O O O O Y O Sc Sc O Y O O O O Y O Sc Sc O Y O O", "substrate_atoms": 88, "positions_from_the_learned_potential_A": [[5.37, 0.0, 7.35], [0.0, 3.78, 7.36], [3.24, 1.89, 7.14], [2.14, 5.67, 7.15], [3.8, 4.91, 7.19], [1.58, 2.65, 7.19], [1.58, 1.13, 7.2], [3.8, 6.43, 7.19], [2.68, 0.0, 8.66], [2.69, 3.78, 8.66], [0.82, 1.89, 8.73], [4.56, 5.67, 8.73], [1.01, 4.91, 8.63], [4.37, 2.65, 8.63], [4.36, 1.13, 8.63], [1.01, 6.43, 8.63], [5.37, 0.0, 10.3], [5.37, 3.78, 10.3], [3.54, 1.89, 10.23], [1.83, 5.67, 10.23], [3.62, 4.91, 10.25], [1.76, 2.66, 10.25], [1.76, 1.13, 10.25], [3.62, 6.44, 10.25], [2.69, 0.0, 11.78], [2.69, 3.78, 11.78], [0.9, 1.89, 11.78], [4.48, 5.67, 11.78], [0.9, 4.9, 11.78], [4.48, 2.66, 11.78], [4.48, 1.12, 11.78], [0.9, 6.44, 11.78], [5.37, 0.0, 13.33], [5.37, 3.78, 13.33], [3.58, 1.89, 13.33], [1.79, 5.67, 13.33], [3.58, 4.9, 13.33], [1.79, 2.66, 13.33], [1.79, 1.12, 13.33], [3.58, 6.44, 13.33], [2.69, 0.0, 14.88], [2.69, 3.78, 14.88], [0.9, 1.89, 14.88], [4.48, 5.67, 14.88], [0.9, 4.9, 14.88], [4.48, 2.66, 14.88], [4.48, 1.12, 14.88], [0.9, 6.44, 14.88], [5.37, 0.0, 16.43], [5.37, 3.78, 16.43], [3.58, 1.89, 16.43], [1.79, 5.67, 16.43], [3.58, 4.9, 16.43], [1.79, 2.66, 16.43], [1.79, 1.12, 16.43], [3.58, 6.44, 16.43], [2.69, 0.0, 17.98], [2.69, 3.78, 17.98], [0.9, 1.89, 17.98], [4.48, 5.67, 17.98], [0.9, 4.9, 17.98], [4.48, 2.66, 17.98], [4.48, 1.12, 17.98], [0.9, 6.44, 17.98], [0.02, 0.05, 19.5], [0.01, 3.74, 19.49], [3.58, 1.89, 19.56], [1.77, 5.68, 19.51], [3.54, 4.91, 19.47], [1.78, 2.66, 19.56], [1.79, 1.13, 19.59], [3.56, 6.44, 19.43], [2.7, 7.46, 21.08], [2.61, 3.84, 21.05], [0.93, 1.87, 21.18], [4.51, 5.67, 20.84], [0.87, 4.93, 21.04], [4.49, 2.64, 21.13], [4.51, 1.12, 21.13], [0.91, 6.45, 21.09], [5.16, 7.32, 22.45], [5.21, 4.09, 22.39], [3.63, 2.02, 22.7], [1.87, 5.76, 22.81], [3.41, 4.79, 22.49], [1.81, 2.66, 22.71], [2.0, 1.17, 22.9], [3.6, 6.26, 22.28], [1.42, 0.6, 43.25], [1.42, 4.08, 43.26], [0.76, 6.12, 42.61], [3.99, 2.34, 42.89], [3.21, 4.11, 42.37], [3.22, 0.57, 42.36], [2.89, 6.12, 42.23], [0.62, 2.34, 42.16], [4.96, 7.53, 41.26], [4.96, 4.71, 41.26], [2.38, 0.92, 40.59], [2.38, 3.76, 40.59], [3.5, 6.12, 39.94], [5.32, 2.34, 39.9], [0.65, 4.21, 39.52], [0.65, 0.46, 39.52], [1.37, 6.12, 39.25], [3.28, 2.34, 39.09], [4.37, 7.52, 38.39], [4.37, 4.72, 38.39], [1.68, 0.93, 37.72], [1.68, 3.75, 37.72], [0.61, 6.12, 37.02], [4.08, 2.34, 36.96], [3.37, 4.23, 36.62], [3.37, 0.45, 36.62], [2.67, 6.12, 36.27], [0.77, 2.34, 36.21], [5.07, 7.53, 35.52], [5.07, 4.71, 35.52], [2.39, 0.93, 34.8], [2.39, 3.75, 34.8], [3.46, 6.12, 34.11], [5.35, 2.34, 34.05], [0.69, 4.23, 33.7], [0.69, 0.45, 33.7], [1.4, 6.12, 33.36], [3.29, 2.34, 33.3], [4.36, 7.53, 32.6], [4.36, 4.71, 32.6], [1.68, 0.93, 31.89], [1.68, 3.75, 31.89], [0.61, 6.12, 31.19], [4.08, 2.34, 31.13], [3.37, 4.23, 30.79], [3.37, 0.45, 30.79], [2.67, 6.12, 30.45], [0.77, 2.34, 30.38], [5.07, 7.53, 29.69], [5.07, 4.71, 29.69], [2.38, 0.98, 29.02], [2.4, 3.74, 29.0], [3.48, 6.09, 28.28], [5.34, 2.34, 28.19], [0.73, 4.2, 27.89], [0.71, 0.46, 27.93], [1.39, 6.12, 27.64], [3.26, 2.36, 27.4], [4.35, 0.01, 26.81], [4.39, 4.68, 26.74], [1.78, 0.93, 26.19], [1.83, 3.7, 26.17], [0.61, 6.11, 25.52], [3.86, 2.34, 24.86], [3.51, 4.35, 24.81], [3.4, 0.32, 24.98], [2.57, 6.11, 24.69], [0.77, 2.27, 24.7], [5.22, 0.14, 24.21], [0.09, 4.47, 24.16]], "relaxed_positions_A": [[5.37, 0.0, 7.35], [0.0, 3.78, 7.36], [3.24, 1.89, 7.14], [2.14, 5.67, 7.15], [3.8, 4.91, 7.19], [1.58, 2.65, 7.19], [1.58, 1.13, 7.2], [3.8, 6.43, 7.19], [2.68, 0.0, 8.66], [2.69, 3.78, 8.66], [0.82, 1.89, 8.73], [4.56, 5.67, 8.73], [1.01, 4.91, 8.63], [4.37, 2.65, 8.63], [4.36, 1.13, 8.63], [1.01, 6.43, 8.63], [5.37, 0.0, 10.3], [5.37, 3.78, 10.3], [3.54, 1.89, 10.23], [1.83, 5.67, 10.23], [3.62, 4.91, 10.25], [1.76, 2.66, 10.25], [1.76, 1.13, 10.25], [3.62, 6.44, 10.25], [2.69, 0.0, 11.78], [2.69, 3.78, 11.78], [0.9, 1.89, 11.78], [4.48, 5.67, 11.78], [0.9, 4.9, 11.78], [4.48, 2.66, 11.78], [4.48, 1.12, 11.78], [0.9, 6.44, 11.78], [5.37, 0.0, 13.33], [5.37, 3.78, 13.33], [3.58, 1.89, 13.33], [1.79, 5.67, 13.33], [3.58, 4.9, 13.33], [1.79, 2.66, 13.33], [1.79, 1.12, 13.33], [3.58, 6.44, 13.33], [2.69, 0.0, 14.88], [2.69, 3.78, 14.88], [0.9, 1.89, 14.88], [4.48, 5.67, 14.88], [0.9, 4.9, 14.88], [4.48, 2.66, 14.88], [4.48, 1.12, 14.88], [0.9, 6.44, 14.88], [5.37, 0.0, 16.43], [5.37, 3.78, 16.43], [3.58, 1.89, 16.43], [1.79, 5.67, 16.43], [3.58, 4.9, 16.43], [1.79, 2.66, 16.43], [1.79, 1.12, 16.43], [3.58, 6.44, 16.43], [2.69, 0.0, 17.98], [2.69, 3.78, 17.98], [0.9, 1.89, 17.98], [4.48, 5.67, 17.98], [0.9, 4.9, 17.98], [4.48, 2.66, 17.98], [4.48, 1.12, 17.98], [0.9, 6.44, 17.98], [0.02, 0.04, 19.53], [0.01, 3.75, 19.51], [3.58, 1.89, 19.58], [1.78, 5.69, 19.53], [3.54, 4.91, 19.47], [1.77, 2.65, 19.57], [1.79, 1.13, 19.6], [3.56, 6.44, 19.44], [2.69, 7.5, 21.13], [2.6, 3.84, 21.09], [0.92, 1.87, 21.21], [4.48, 5.67, 20.88], [0.86, 4.93, 21.05], [4.48, 2.64, 21.16], [4.51, 1.12, 21.15], [0.9, 6.45, 21.11], [5.16, 7.33, 22.49], [5.22, 4.1, 22.44], [3.62, 2.05, 22.76], [1.87, 5.77, 22.86], [3.42, 4.81, 22.52], [1.8, 2.64, 22.73], [2.02, 1.15, 22.93], [3.59, 6.28, 22.32], [1.44, 0.6, 43.32], [1.44, 4.08, 43.32], [0.78, 6.12, 42.67], [4.01, 2.34, 42.95], [3.23, 4.11, 42.43], [3.23, 0.58, 42.43], [2.91, 6.12, 42.29], [0.64, 2.34, 42.22], [4.98, 7.53, 41.32], [4.98, 4.72, 41.32], [2.4, 0.92, 40.65], [2.4, 3.76, 40.65], [3.52, 6.12, 40.01], [5.34, 2.34, 39.96], [0.67, 4.21, 39.59], [0.67, 0.47, 39.59], [1.39, 6.12, 39.31], [3.29, 2.34, 39.16], [4.39, 7.52, 38.45], [4.39, 4.72, 38.46], [1.7, 0.93, 37.78], [1.7, 3.75, 37.78], [0.63, 6.12, 37.09], [4.1, 2.34, 37.02], [3.39, 4.23, 36.68], [3.39, 0.45, 36.68], [2.69, 6.12, 36.34], [0.79, 2.34, 36.28], [5.09, 7.53, 35.58], [5.09, 4.71, 35.58], [2.41, 0.93, 34.87], [2.41, 3.75, 34.87], [3.48, 6.12, 34.17], [5.37, 2.34, 34.11], [0.71, 4.23, 33.77], [0.71, 0.45, 33.77], [1.41, 6.12, 33.42], [3.31, 2.34, 33.36], [4.38, 7.53, 32.67], [4.38, 4.71, 32.67], [1.7, 0.93, 31.96], [1.7, 3.75, 31.96], [0.63, 6.12, 31.26], [4.1, 2.34, 31.2], [3.39, 4.23, 30.85], [3.39, 0.45, 30.85], [2.69, 6.12, 30.51], [0.79, 2.34, 30.45], [5.09, 7.53, 29.75], [5.09, 4.71, 29.75], [2.4, 0.97, 29.07], [2.42, 3.74, 29.05], [3.5, 6.1, 28.35], [5.36, 2.35, 28.24], [0.75, 4.2, 27.95], [0.73, 0.46, 27.99], [1.41, 6.12, 27.7], [3.28, 2.35, 27.47], [4.37, 0.02, 26.86], [4.42, 4.69, 26.79], [1.79, 0.93, 26.24], [1.85, 3.71, 26.22], [0.63, 6.12, 25.57], [3.86, 2.34, 24.87], [3.53, 4.35, 24.88], [3.42, 0.32, 25.02], [2.58, 6.11, 24.73], [0.78, 2.28, 24.75], [5.24, 0.15, 24.25], [0.11, 4.48, 24.21]], "largest_force_eV_per_A": 0.044}, "notes_on_the_results": {"warnings": ["In the slab of YScO₃, the elements' potentials have shifted from the bulk's by amounts that differ by 0.30 eV, and their mean places its edges."]}, "run_times": ["structure search with the learned potential PET-MAD and D3 (158 atoms): 372 s on 16 vCPUs (AMD EPYC).", "r²SCAN+rVV10 potentials and edges of a bulk crystal in our DFT code, 2 runs (8 to 20 atoms): 4 to 13 s each on 16 vCPUs (AMD EPYC).", "HSE06 band edges of a bulk crystal in our DFT code (8 atoms): 3 s on 16 vCPUs (AMD EPYC).", "HSE06 band edges of a bulk crystal in our DFT code (20 atoms): 14 s on 60 vCPUs (AMD EPYC).", "r²SCAN+rVV10 relaxation of a slab in our DFT code, 3 runs (70 to 158 atoms): 57 to 525 s each on 16 vCPUs (Intel Xeon).", "r²SCAN+rVV10 single point of a slab in our DFT code, 3 runs (70 to 158 atoms): 24 to 105 s each on 16 vCPUs (AMD EPYC)."]}